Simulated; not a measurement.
{"material": "P4/mmm NbRu(101) on F-43m AlP(110)", "family": "metals on semiconductors and insulators", "design": {"substrate": "AlP", "film": "NbRu", "fit": 1}, "method": "One abrupt interface between two stoichiometric slabs in vacuum, at 0 K, with the film strained to the substrate. Indices are on the axes of each space group's standard setting. Each crystal was relaxed beforehand in r²SCAN+rVV10 in VASP. The learned potential PET-MAD ranked its faces and endings, and with D3 chose the arrangement, and but for magnetic metals and some other magnets set the film's thinning and inner displacements and each slab's far face, which DFT holds as they are. r²SCAN+rVV10 in our DFT code (PAW, 480 eV, dipole correction) relaxed up to 6 Å on each side of the interface, and the same atoms of each slab alone, for up to three pairs of endings. The values are those of the pair with the highest work of separation less the cost of its two cuts, which is the potential's less what the bare slabs gain in DFT. Band edges are those of the unstrained bulk crystals in HSE06, plus any spin–orbit shift from r²SCAN in VASP, lined up by the atoms' potentials in each slab's middle, and followed to the interface along any field there.", "check_against_measurements": {"summary": "The barriers were compared with published measurements on 249 pairs, whatever face was measured and with a pair's two barriers related by its measured gap, and were 0.45 eV off for electrons and 0.53 for holes (root mean square), with the largest misses on wide gaps. Their differences between two substrates under one metal beat predicting none, though for electrons only narrowly without the gaps of over 5 eV, but those between two metals on one substrate didn't: they were 0.44 eV off against 0.38, though 70% of those measured at 0.2 eV or more had the right sign. The works were compared with those of 62 pairs, mostly from liquid drops on ceramics or glass and then raised by 28% (the median by which the solid metals' calculated surface energies exceed their liquids' measured surface tensions), and were 0.76 J/m² too high on average, most of all on nitrides, SiC and diamond, and their differences were worse than predicting none (1.04 against 0.54 J/m²). The dipole is unchecked. Where two metals' barriers were calculated to differ by 0.65 eV or more, the measured difference was typically a third of that, so a ranking of metals is the calculation's, and may not hold in real contacts. The 25 electron barriers that were calculated at 0.6 eV or less, with 1.5 eV or more for holes, were 0.5 eV too low on average. About a fifth of the library was added after this comparison: most of its magnets, ordered alloys and semimetals, every crystal of over 24 atoms, and those with Pr, Nd or a noble gas. Eleven electron barriers with those metals, seven of them Cr's, were then 0.77 eV off, or 0.43 without Cr on BN, which was 2.2 eV too low. Three more were stopped unfinished.", "properties": {"electron barrier": {"bar": "missed, with an error in a change of substrate of 0.63 eV, against a bar of 0.40 and 1.31 for predicting no change", "least_change_taken_as_resolved": "0.65 eV"}, "hole barrier": {"bar": "missed, with an error in a change of substrate of 0.80 eV, against a bar of 0.40 and 1.71 for predicting no change", "least_change_taken_as_resolved": "0.8 eV"}}, "failed": {"a barrier's change between two metals on one substrate": "an error of 0.44 eV, against a bar of 0.40 and 0.38 for predicting no change", "work of separation": "an error in a change of 1.04 J/m², against a bar of 0.45 and 0.54 for predicting no change"}}, "known_limit": "Against measurements of liquid metals on crystals with a gap, this method's works of separation did worse than predicting no change. They are those of ideal, clean faces, and can be many times the measured ones, above all on diamond, SiC and nitrides. Our DFT code often warns that a k-mesh, which is shifted off Γ, lacks the crystal's symmetry. For 107 bulk crystals with that warning, the HSE06 gaps were within 0.1 eV of VASP's. Its effect on the slabs is untested.", "warnings": ["Nothing tests how far the two crystals would react in time, or whether this interface could be grown. Other faces, endings or oxygen contents can give very different values."], "substrate": {"formula": "AlP", "space_group": "F-43m", "lattice_lengths_A": [5.464, 5.464, 5.464], "face": "(110)", "cells_in_the_ending": 1, "outer_planes_before_relaxing": "AlP, AlP at 1.9 Å", "on_the_relaxed_bare_face": "each element's outermost atom lies at a depth of 0.0 Å for P and 0.6 Å for Al", "hse06_gap_eV": 2.27, "r2scan_rvv10_gap_without_spin_orbit_coupling_eV": 1.86, "spin_orbit_coupling_included": false, "bare_ionisation_energy_eV": 6.29, "bare_electron_affinity_eV": 4.02}, "film": {"formula": "NbRu", "space_group": "P4/mmm", "lattice_lengths_A": [3.039, 3.039, 3.399], "face": "(101)", "cells_in_the_ending": 1, "outer_planes_before_relaxing": "NbRu, NbRu at 2.3 Å", "on_the_relaxed_bare_face": "each element's outermost atom lies at a depth of 0.0 Å for Nb and 0.3 Å for Ru", "note": "The lattice lengths are the unstrained crystal's, and the bare levels the strained film's.", "bare_work_function_eV": 4.46}, "fit": "3 cells of NbRu(101) on 2 of AlP(110), with [1-1-1] along [001], in 42.2 Å² and 76 atoms; the film is strained by +3.8% and −2.1% in the plane and −0.9% along its normal", "values": {"electron_barrier_eV": 0.27, "hole_barrier_eV": 2.0, "work_of_separation_J_per_m2": 2.8, "shortest_distance_across_A": 2.43, "interface_dipole_eV": 0.17}, "standard_errors": {}, "definitions": {"electron_barrier_eV": "The substrate's conduction edge less the Fermi level.", "hole_barrier_eV": "The Fermi level less the substrate's valence edge.", "work_of_separation_J_per_m2": "The energy to part the interface into two relaxed slabs, with the film still strained.", "shortest_distance_across_A": "The shortest distance between an atom of the substrate and one of the film.", "interface_dipole_eV": "How far joining raises the film's levels against the substrate's, from where a common vacuum level puts them."}, "search": ["the learned potential PET-MAD, with D3's dispersion, relaxed 32 placings, and has a work of separation of 3.02 J/m² for this one", "AlP ends, before relaxing and in one cell of its face, in AlP, AlP at 1.9 Å", "NbRu ends, before relaxing and in one cell of its face, in NbRu, NbRu at 2.3 Å"], "other_endings": [], "bonding": "shortest distance across 2.43 Å (Ru–Al, the film's atom first); contacts within 1.17 times their covalent radii and 0.7 Å of both atoms' shortest: Ru–Al 4.7 per nm² at 2.43–2.55 Å, Ru–P 4.7 per nm² at 2.45–2.50 Å, Nb–P 9.5 per nm² at 2.60–2.63 Å, Nb–Al 7.1 per nm² at 2.70–3.12 Å", "structure": {"cell_A": [[0.0, 5.464, 0.0], [-7.727, 0.0, 0.0], [0.0, 0.0, 44.8]], "symbols": "Al P Al P Al P Al P Al P Al P Al P Al P Al P Al P Al P Al P Al P Al P Al P Al P Al P Al P Al P Al P Nb Ru Nb Ru Nb Ru Nb Ru Nb Ru Nb Ru Nb Ru Nb Ru Nb Ru Nb Ru Nb Ru Nb Ru Nb Ru Nb Ru Nb Ru Nb Ru Nb Ru Nb Ru", "substrate_atoms": 40, "positions_from_the_learned_potential_A": [[-1.94, 2.33, 7.6], [-3.87, 1.22, 6.99], [-3.86, 0.0, 9.01], [-1.93, 4.1, 9.11], [-1.93, 2.72, 11.04], [-3.86, 1.34, 11.0], [-3.86, 0.0, 12.95], [-1.93, 4.1, 12.95], [-1.93, 2.73, 14.88], [-3.86, 1.37, 14.88], [-3.86, 0.0, 16.81], [-1.93, 4.1, 16.81], [-1.93, 2.73, 18.75], [-3.86, 1.37, 18.75], [-3.85, 5.46, 20.64], [-1.94, 4.09, 20.7], [-1.94, 2.76, 22.65], [-3.86, 1.36, 22.58], [-3.94, 5.42, 24.45], [-1.88, 4.03, 24.67], [-5.8, 2.33, 7.6], [-0.0, 1.22, 6.99], [-0.0, 0.0, 9.01], [-5.8, 4.1, 9.11], [-5.79, 2.72, 11.04], [-7.73, 1.34, 11.0], [0.0, 0.0, 12.95], [-5.8, 4.1, 12.95], [-5.8, 2.73, 14.88], [0.0, 1.37, 14.88], [0.0, 0.0, 16.81], [-5.8, 4.1, 16.81], [-5.8, 2.73, 18.75], [0.0, 1.37, 18.75], [-0.01, 5.45, 20.64], [-5.79, 4.11, 20.68], [-5.79, 2.71, 22.56], [-0.02, 1.38, 22.55], [-7.62, 0.28, 24.58], [-5.82, 3.91, 24.6], [-3.68, 3.97, 37.81], [-6.25, 3.06, 37.6], [-4.96, 2.14, 35.54], [-4.96, 4.88, 35.59], [-3.7, 3.94, 33.31], [-6.27, 3.02, 33.31], [-5.0, 2.11, 31.12], [-4.98, 4.85, 31.05], [-3.69, 3.92, 28.81], [-6.21, 3.01, 28.84], [-5.03, 2.12, 26.41], [-4.98, 4.9, 26.75], [-6.25, 0.32, 37.81], [-1.1, 4.88, 37.6], [-7.54, 3.96, 35.54], [-7.54, 1.24, 35.59], [-6.27, 0.29, 33.31], [-1.12, 4.85, 33.31], [-7.58, 3.92, 31.12], [-7.55, 1.21, 31.06], [-6.3, 0.26, 28.85], [-1.13, 4.83, 28.85], [-7.61, 3.8, 26.46], [-7.5, 1.22, 26.84], [-1.1, 2.15, 37.81], [-3.67, 1.24, 37.6], [-2.39, 0.32, 35.54], [-2.39, 3.06, 35.59], [-1.12, 2.11, 33.31], [-3.7, 1.2, 33.31], [-2.4, 0.28, 31.11], [-2.45, 3.0, 31.06], [-1.12, 2.14, 28.88], [-3.73, 1.18, 28.84], [-2.3, 0.33, 26.58], [-2.51, 2.91, 26.74]], "relaxed_positions_A": [[-1.94, 2.33, 7.6], [-3.87, 1.22, 6.99], [-3.86, 0.0, 9.01], [-1.93, 4.1, 9.11], [-1.93, 2.72, 11.04], [-3.86, 1.34, 11.0], [-3.86, 0.0, 12.95], [-1.93, 4.1, 12.95], [-1.93, 2.73, 14.88], [-3.86, 1.37, 14.88], [-3.86, 0.0, 16.81], [-1.93, 4.1, 16.81], [-1.93, 2.73, 18.75], [-3.86, 1.37, 18.75], [-3.85, 5.45, 20.66], [-1.93, 4.08, 20.71], [-1.95, 2.76, 22.7], [-3.86, 1.36, 22.58], [-3.96, 5.51, 24.53], [-1.91, 4.01, 24.75], [-5.8, 2.33, 7.6], [-0.0, 1.22, 6.99], [-0.0, 0.0, 9.01], [-5.8, 4.1, 9.11], [-5.79, 2.72, 11.04], [-7.73, 1.34, 11.0], [0.0, 0.0, 12.95], [-5.8, 4.1, 12.95], [-5.8, 2.73, 14.88], [0.0, 1.37, 14.88], [0.0, 0.0, 16.81], [-5.8, 4.1, 16.81], [-5.8, 2.73, 18.75], [0.0, 1.37, 18.75], [-0.01, 5.45, 20.67], [-5.79, 4.11, 20.68], [-5.78, 2.72, 22.6], [-0.01, 1.39, 22.58], [-7.53, 0.28, 24.62], [-5.8, 3.87, 24.68], [-3.35, 4.44, 37.92], [-5.92, 3.53, 37.7], [-4.64, 2.61, 35.64], [-4.64, 5.35, 35.7], [-3.38, 4.4, 33.41], [-5.95, 3.49, 33.41], [-5.0, 2.1, 31.27], [-4.99, 4.82, 31.0], [-3.76, 3.86, 28.88], [-6.29, 2.96, 28.86], [-5.16, 2.12, 26.53], [-4.98, 4.94, 26.79], [-5.93, 0.79, 37.92], [-0.77, 5.35, 37.7], [-7.22, 4.43, 35.64], [-7.22, 1.7, 35.7], [-5.95, 0.76, 33.41], [-0.8, 5.31, 33.41], [-7.57, 3.93, 31.31], [-7.57, 1.2, 31.0], [-6.34, 0.18, 28.96], [-1.19, 4.78, 28.9], [-7.68, 3.8, 26.49], [-7.54, 1.14, 26.89], [-0.78, 2.61, 37.92], [-3.35, 1.71, 37.7], [-2.07, 0.79, 35.64], [-2.07, 3.52, 35.7], [-0.8, 2.58, 33.41], [-3.38, 1.67, 33.41], [-2.43, 0.29, 31.28], [-2.44, 3.02, 31.0], [-1.17, 2.11, 28.95], [-3.76, 1.13, 28.89], [-2.34, 0.22, 26.69], [-2.56, 2.78, 26.76]], "largest_force_eV_per_A": 0.047}, "run_times": ["structure search with the learned potential PET-MAD and D3 (76 atoms): 119 s on 16 vCPUs (Intel Xeon).", "r²SCAN+rVV10 potentials and edges of a bulk crystal in our DFT code (2 atoms): 12 s on 16 vCPUs (AMD EPYC).", "HSE06 band edges of a bulk crystal in our DFT code (2 atoms): 4 s on 16 vCPUs (AMD EPYC).", "r²SCAN+rVV10 relaxation of a slab in our DFT code, 3 runs (36 to 76 atoms): 26 to 306 s each on 16 vCPUs (AMD EPYC, Intel Xeon).", "r²SCAN+rVV10 single point of a slab in our DFT code, 3 runs (36 to 76 atoms): 17 to 184 s each on 16 vCPUs (AMD EPYC, Intel Xeon)."]}